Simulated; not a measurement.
{"title": "Ordered monolayers of R–SiMe₂(NMe₂) (R = octyl) on hydroxylated monoclinic HfO₂(-111), with 2.3 terminal OH and 2.3 bridging OH per nm²", "method": "Plane-wave PAW DFT in VASP 6.6.1, at 0 K with no vibrations. rev-vdW-DF2 relaxed the structures, and r²SCAN+rVV10, optB88-vdW and BEEF-vdW are single points on those. The three vdW-DFs use VASP's recommended PAW datasets at 500 eV, and r²SCAN+rVV10 harder ones at 600 eV. The single points have real-space projectors, a dipole correction and on a metal a finer mesh of k-points than the relaxations. Smearing is Gaussian, of 0.15 eV on a metal and otherwise 0.03, and energies are extrapolated to none. At each density, rigid molecules with extended chains were packed from random starts, the learned potential PET-MAD-S with D3 relaxed and varied the best of those, and DFT relaxed the lowest few. The free molecule is the lowest of up to four conformers, with its chain extended.", "known_errors": "This kind of calculation missed our marks against measured monolayers, each of which was compared at its measured density, or else at the one with the lowest energy per molecule. For 33 layers the change of work function was off by 0.5 to 0.6 eV (69 to 87%, by the functional), mostly too negative, which is about as poor as guessing one value. Only 8 of those were measured from a clean face, and there rev-vdW-DF2 was off by 0.4 eV (56%). The tilts of 22 were off by 23° (109%), mostly too large. The thicknesses of 13 were off by 18%, and the densities of 18 by 19%, both mostly too small. The energies are unchecked. A second, harder search of 55 random layers found a packing over 0.1 eV lower for 3 of them, by up to 0.3 eV (16%). It moved their changes of work function, which depend strongly on the packing, by about 0.14 eV (12%) on average, and by up to 1.6 eV. Finer k-points moved 16 layers' energies by at most 0.02 eV (0.3% on average). The layer is a perfect crystal with at most three molecules in its cell, on a flat face. So small a cell can space the heads unevenly, which overstates a layer's crowding. A real layer has disordered chains, domains and pinholes, and may rebuild the face, as thiolates do on Cu, Ag and Au by binding adatoms. The search started from the stated form of the head, with acidic protons free to move, so another form may be lower. No barrier to forming the layer, or to its falling apart, was calculated. The energies leave out the entropy that a gas loses on binding, and any solvent, so they don't by themselves say which density forms. ", "face": {"name": "hydroxylated monoclinic HfO₂(-111), with 2.3 terminal OH and 2.3 bridging OH per nm²", "made": "The slab was cut from the bulk crystal, with 3 trilayers, of which the lowest is held. Water was split on it, at places that were sought with the learned potential PET-MAD and ranked in r²SCAN+rVV10. Its back has the same ending, which is held too. It keeps the lattice constants of r²SCAN+rVV10, and was relaxed again in each layer's own cell.", "caveat": "A terminal OH can lean over to bridge two Hf at almost no change of energy, so an adsorbate can move it. On the like face of ZrO₂ every OH is bridging."}, "molecule": {"formula": "C₁₂H₂₉NSi", "smiles": "CN(C)[Si](C)(C)CCCCCCCC", "R": "octyl"}, "equation": "O–H* + R–SiMe₂(NMe₂) → O–SiMe₂R* + HNMe₂", "notation": "* marks what is on the face, and a negative energy is downhill from the clean face and the gas. A tilt is from the face's normal, and the thickness runs from the clean face's highest atom to each molecule's highest, both other than H, and is averaged over the cell's molecules. The change of work function is that of the vacuum level over the face, against that under the slab. It leaves out band bending.", "layers": [{"molecules_per_nm²": 2.29, "area_per_molecule_Å²": 43.7, "molecules_in_the_cell": 1, "k_points": "3×3", "energy_of_the_equation_per_molecule_eV": {"rev-vdW-DF2": -1.48, "r²SCAN+rVV10": -1.58, "optB88-vdW": -1.85, "BEEF-vdW": -1.4}, "energy_per_area_in_rev-vdW-DF2_eV_per_nm²": -3.4, "change_of_work_function_eV": {"rev-vdW-DF2": -0.36, "r²SCAN+rVV10": -0.34, "optB88-vdW": -0.36, "BEEF-vdW": -0.33}, "tilt_of_each_tail_degrees": [65], "thickness_Å": 6.3, "gauche_bonds_within_the_cell's_tails": 0, "each_molecule's_bonds_to_the_face_Å": ["Si–O 1.66"], "packings_relaxed_with_the_potential": 76, "DFT's_other_packings_above_it_eV_per_molecule": [0.0, 0.08]}], "structure_of_one_layer": {"molecules_per_nm²": 2.29, "cell_Å": [[6.265, 3.678, 0.0], [-5.605, 3.678, 0.0], [0.0, 0.0, 48.0]], "atoms_Å": ["O 0.93 4.41 1.55 held", "H 0.15 4.44 1.00 held", "O -4.04 3.06 2.19 held", "H 1.71 6.00 1.79 held", "O 4.99 4.11 2.72 held", "O -1.43 4.20 2.89 held", "Hf -2.37 2.31 3.26 held", "O 1.74 1.99 3.31 held", "Hf 3.76 2.56 3.47 held", "Hf 0.65 3.84 3.48 held", "O 2.65 4.37 3.53 held", "Hf 0.51 0.41 3.79 held", "O 0.21 5.79 4.19 held", "O -0.56 2.25 4.38 held", "O -3.37 3.20 4.73 held", "O 3.70 2.77 5.44", "O 1.01 3.83 5.79", "O 0.21 0.30 5.95", "Hf -0.12 5.66 6.31", "Hf -0.27 2.28 6.55", "O -1.38 4.09 6.62", "Hf -3.36 3.49 6.75", "O -2.24 1.68 6.68", "Hf 2.75 3.79 7.01", "O 1.78 1.79 7.36", "O 1.63 5.62 7.52", "O 4.54 3.00 7.87", "O -0.27 2.54 8.58", "O -3.07 3.52 8.92", "O 2.41 3.65 9.12", "Hf 1.47 1.67 9.50", "O -0.02 5.06 9.74", "Hf 1.99 5.60 9.83", "Hf 4.49 3.20 9.84", "O -5.36 3.77 10.01", "Hf -1.27 3.46 10.04", "O -2.19 1.56 10.37", "O -2.36 5.31 10.58", "O 0.42 2.71 11.13", "H 0.95 3.45 11.53", "O 1.74 5.20 11.79", "Si 1.35 6.01 13.18", "C -0.39 6.74 12.98", "C 2.60 7.38 13.49", "C 1.36 4.82 14.64", "C 0.18 3.84 14.72", "C 0.27 2.87 15.90", "C -0.91 1.89 15.95", "C -0.76 0.81 17.03", "C -1.92 -0.18 17.05", "C -1.75 -1.30 18.08", "C -2.89 -2.32 18.03", "H -0.36 7.68 12.38", "H -1.08 6.01 12.52", "H -0.84 7.01 13.95", "H 3.62 6.96 13.49", "H 2.55 8.18 12.73", "H 2.44 7.85 14.48", "H 1.41 5.42 15.57", "H 2.32 4.25 14.60", "H -0.77 4.41 14.78", "H 0.11 3.25 13.78", "H 0.33 3.44 16.84", "H 1.22 2.30 15.82", "H -1.85 2.45 16.12", "H -1.01 1.41 14.96", "H 0.19 0.27 16.86", "H -0.66 1.29 18.02", "H -2.87 0.35 17.24", "H -2.03 -0.64 16.04", "H -0.78 -1.81 17.90", "H -1.69 -0.86 19.09", "H -2.73 -3.14 18.75", "H -3.86 -1.85 18.26", "H -2.97 -2.77 17.02"]}, "run_times": ["rev-vdW-DF2 relaxation of a molecule in VASP, with the learned potential PET-MAD-S choosing the steps, 4 runs (43 atoms): 405 to 724 s each on 32 vCPUs (AMD EPYC).", "single points of a molecule in VASP, in rev-vdW-DF2, optB88-vdW, BEEF-vdW (43 atoms): 552 s on 32 vCPUs (AMD EPYC).", "single points of a molecule in VASP, in r²SCAN+rVV10 (43 atoms): 571 s on 32 vCPUs (AMD EPYC).", "rev-vdW-DF2 relaxation of a molecule in VASP, with the learned potential PET-MAD-S choosing the steps (10 atoms): 458 s on 8 vCPUs (AMD EPYC).", "single points of a molecule in VASP, in rev-vdW-DF2, optB88-vdW, BEEF-vdW (10 atoms): 708 s on 8 vCPUs (AMD EPYC).", "single points of a molecule in VASP, in r²SCAN+rVV10 (10 atoms): 599 s on 8 vCPUs (AMD EPYC).", "search over packings with the learned potential PET-MAD-S and D3 (75 atoms): 342 s on 16 vCPUs (Intel Xeon).", "rev-vdW-DF2 relaxation in VASP, with the learned potential PET-MAD-S choosing the steps, 3 runs (75 atoms): 482 to 764 s each on 32 vCPUs (AMD EPYC, Intel Xeon).", "rev-vdW-DF2 relaxation in VASP, with the learned potential PET-MAD-S choosing the steps, 2 runs (42 atoms): 672 to 702 s each on 16 vCPUs (AMD EPYC).", "single points in VASP, in rev-vdW-DF2, optB88-vdW, BEEF-vdW (75 atoms): 490 s on 32 vCPUs (AMD EPYC).", "single points in VASP, in r²SCAN+rVV10, 2 runs (42 to 75 atoms): 700 to 1,091 s each on 32 vCPUs (AMD EPYC, Intel Xeon).", "single points in VASP, in rev-vdW-DF2, with spin (75 atoms): 458 s on 32 vCPUs (AMD EPYC).", "single points in VASP, in rev-vdW-DF2, optB88-vdW, BEEF-vdW (42 atoms): 705 s on 16 vCPUs (AMD EPYC)."]}